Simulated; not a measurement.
{"formula": "Eu2RhH7", "space_group": "C2/c", "property": "plasma frequency and Fermi velocity", "method": {"name": "r²SCAN", "program": "The DFT code and BoltzTraP2 26.3.1", "known_error": "In our tests on 28 metals, its plasma frequencies missed the measured ones by 13% in the median and were mostly too high, most of all in the magnets Fe and FeSn, at 1.7 and 2.6 times the measured."}, "notes": ["BoltzTraP2 interpolated the bands from 361 irreducible k-points. The sums over the Fermi surface are at 300 K, without spin–orbit coupling. The plasma frequency is Drude's, unscreened. All electrons are taken to have one mean free path λ, which isn't calculated. Correlations that make electrons heavier are left out.", "r²SCAN puts europium's filled 4f states too high, so the real crystal may be a semiconductor, with no Fermi surface.", "These are the figures of the magnetic order that is given, and can change much with that order.", "The remaining notes are on the crystal's structure and ground state.", "r²SCAN can make the volume of a compound of divalent Eu 5% too small.", "r²SCAN can choose the wrong magnetic order in a metal."], "caution": "Some of these results are doubtful; see the notes after them.", "values": {"plasma_frequency_eV": 0.23, "rms_fermi_velocity_1e5_m_per_s": 0.64, "resistivity_times_mean_free_path_1e-16_ohm_m2": 779, "lowest_plasma_frequency_eV": 0.15, "highest_plasma_frequency_eV": 0.29, "resistivity_times_mean_free_path_along_best_axis_1e-16_ohm_m2": 530, "resistivity_times_mean_free_path_along_worst_axis_1e-16_ohm_m2": null, "spin_polarisation_of_current_percent": 100}, "structure": {"cell": {"a": 13.265, "b": 9.396, "c": 7.865, "beta": 114.11}, "sites": [["Eu", "8f", 0.0958, 0.17, 0.0269], ["Eu", "8f", 0.1406, 0.4294, 0.473], ["Rh", "8f", 0.1698, 0.1469, 0.6958], ["H", "8f", 0.0536, 0.4014, 0.128], ["H", "8f", 0.077, 0.0414, 0.7195], ["H", "8f", 0.0968, 0.1517, 0.4655], ["H", "8f", 0.0995, 0.2895, 0.7227], ["H", "8f", 0.2344, 0.2511, 0.329], ["H", "8f", 0.2391, 0.0046, 0.681], ["H", "8f", 0.2469, 0.1428, 0.923]], "relaxed_in": "r²SCAN", "starting_structure": "a guess, made by putting other elements into another crystal's structure, and relaxing or resizing it with learned potentials"}, "ground_state": {"method": "r²SCAN", "program": "dft", "energy_above_hull_meV_per_atom": 0, "magnetic_order": "ferromagnetic"}, "notes_on_the_results": {"notes": ["The plasma frequency is 0.29 eV at 10° from the normal to the ab plane, 0.23 at 10° from a and 0.15 along b, with a root mean square of 0.23.", "The resistivity times λ is 530 × 10⁻¹⁶ Ω m² at 11° from c, 746 at 11° from the normal to the bc plane and 1600 along b, with a harmonic mean of 779. A product of over 999 isn't given as a value, since it is only rough, and the k-mesh's noise can make it far too low.", "The mean plasma frequency is 0.23 eV for the majority spin and 0.00 eV for the minority spin, which add in squares. In these sums the two spins have 0.05 and 0.00 states per eV and atom. With one relaxation time, the current's spin polarisation is 100%, in favour of the majority spin.", "A plasma frequency under 0.2 eV may be mostly the k-mesh's noise.", "In this method it has few carriers, whose number rests on a slight overlap of the bands, so these figures are only rough.", "The remaining notes are on the crystal's structure and ground state.", "r²SCAN puts europium's filled 4f states too high, which often closes a gap, and then makes its magnetic order unreliable. In that functional the crystal's electrons nearly fill whole bands, so the real one may well be a semiconductor."]}, "run_times": {"this_property": ["r²SCAN single point with band energies, 8 runs (40 atoms, 224 k-points, spin-polarised): from 96 s (bands at 54 k-points) to 3.3 min (bands at 180 k-points) on 16 vCPUs (Intel Xeon), summing to 20 min.", "BoltzTraP2, band interpolation and Boltzmann transport, 3 runs (40 atoms, 62 bands): from 7 s (54 irreducible k-points) to 9 s (361 irreducible k-points) on 4 vCPUs (AMD EPYC), summing to 23 s.", "Together these used 5.4 vCPU-hours."]}}